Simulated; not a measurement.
{"material": "P6₃/mmc CuS(0001) on P-3m1 HfS₂(0001)", "family": "metals on semiconductors and insulators", "design": {"substrate": "HfS2", "film": "CuS", "fit": 1}, "method": "One abrupt interface between two stoichiometric slabs in vacuum, at 0 K, with the film strained to the substrate. Indices are on the axes of each space group's standard setting. Each crystal was relaxed beforehand in r²SCAN+rVV10 in VASP. The learned potential PET-MAD ranked its faces and endings, and with D3 chose the arrangement, and but for magnetic metals and some other magnets set the film's thinning and inner displacements and each slab's far face, which DFT holds as they are. r²SCAN+rVV10 in our DFT code (PAW, 480 eV, dipole correction) relaxed up to 6 Å on each side of the interface, and the same atoms of each slab alone, for up to three pairs of endings. The values are those of the pair whose joined cell has the lowest energy in that DFT, once their unlike far faces are allowed for. The joined cells have the same atoms, and what one far face costs more than another is taken from single points of the same method, on slabs as wide as one repeat of the ending, which have those far faces, as the potential relaxed them, under the same top. Band edges are those of the unstrained bulk crystals in HSE06, plus any spin–orbit shift, lined up by the atoms' potentials in each slab's middle, and followed to the interface along any field there. The spin–orbit shifts of HfS₂ are from r²SCAN in VASP.", "check_against_measurements": {"summary": "The barriers were compared with published measurements on 249 pairs, whatever face was measured and with a pair's two barriers related by its measured gap, and were 0.45 eV off for electrons and 0.53 for holes (root mean square), with the largest misses on wide gaps. Their differences between two substrates under one metal beat predicting none, though for electrons only narrowly without the gaps of over 5 eV, but those between two metals on one substrate didn't: they were 0.44 eV off against 0.38, though 70% of those measured at 0.2 eV or more had the right sign. The works were compared with those of 62 pairs, mostly from liquid drops on ceramics or glass and then raised by 28% (the median by which the solid metals' calculated surface energies exceed their liquids' measured surface tensions), and were 0.76 J/m² too high on average, most of all on nitrides, SiC and diamond, and their differences were worse than predicting none (1.04 against 0.54 J/m²). The dipole is unchecked. Where two metals' barriers were calculated to differ by 0.65 eV or more, the measured difference was typically a third of that, so a ranking of metals is the calculation's, and may not hold in real contacts. The 25 electron barriers that were calculated at 0.6 eV or less, with 1.5 eV or more for holes, were 0.5 eV too low on average. About a fifth of the library was added after this comparison: most of its magnets, ordered alloys and semimetals, every crystal of over 24 atoms, and those with Pr, Nd or a noble gas. Eleven electron barriers with those metals, seven of them Cr's, were then 0.77 eV off, or 0.43 without Cr on BN, which was 2.2 eV too low. Three more were stopped unfinished.", "properties": {"electron barrier": {"bar": "missed, with an error in a change of substrate of 0.63 eV, against a bar of 0.40 and 1.31 for predicting no change", "least_change_taken_as_resolved": "0.65 eV"}, "hole barrier": {"bar": "missed, with an error in a change of substrate of 0.80 eV, against a bar of 0.40 and 1.71 for predicting no change", "least_change_taken_as_resolved": "0.8 eV"}}, "failed": {"a barrier's change between two metals on one substrate": "an error of 0.44 eV, against a bar of 0.40 and 0.38 for predicting no change", "work of separation": "an error in a change of 1.04 J/m², against a bar of 0.45 and 0.54 for predicting no change"}}, "known_limit": "Against measurements of liquid metals on crystals with a gap, this method's works of separation did worse than predicting no change. They are those of ideal, clean faces, and can be many times the measured ones, above all on diamond, SiC and nitrides.", "warnings": ["Nothing tests how far the two crystals would react in time, or whether this interface could be grown. Other faces, endings or oxygen contents can give very different values."], "caution": "Some of these results are doubtful; see the notes after them.", "substrate": {"formula": "HfS2", "space_group": "P-3m1", "lattice_lengths_A": [3.63, 3.63, 5.885], "face": "(0001)", "cells_in_the_ending": 1, "outer_planes_before_relaxing": "S, Hf at 1.4 Å, S at 2.9 Å", "on_the_relaxed_bare_face": "each element's outermost atom lies at a depth of 0.0 Å for S and 1.4 Å for Hf", "hse06_gap_eV": 1.85, "r2scan_rvv10_gap_without_spin_orbit_coupling_eV": 1.33, "spin_orbit_coupling_included": true, "bare_ionisation_energy_eV": 6.81, "bare_electron_affinity_eV": 4.97}, "film": {"formula": "CuS", "space_group": "P6_3/mmc", "lattice_lengths_A": [3.755, 3.755, 16.253], "face": "(0001)", "cells_in_the_ending": 1, "outer_planes_before_relaxing": "CuS, Cu at 2.3 Å", "on_the_relaxed_bare_face": "each element's outermost atom lies at a depth of 0.0 Å for Cu and 0.2 Å for S", "note": "The lattice lengths are the unstrained crystal's, and the bare levels the strained film's.", "bare_work_function_eV": 5.11}, "fit": "1 cell of CuS(0001) on 1 of HfS₂(0001), with [1-210] along [11-20], in 11.4 Å² and 24 atoms; the film is strained by −3.3% and −3.3% in the plane and +1.6% along its normal", "values": {"electron_barrier_eV": 0.25, "hole_barrier_eV": 1.6, "work_of_separation_J_per_m2": 0.66, "shortest_distance_across_A": 2.39, "interface_dipole_eV": -0.11}, "standard_errors": {"electron_barrier_eV": 0.2, "hole_barrier_eV": 0.2, "interface_dipole_eV": 0.2}, "definitions": {"electron_barrier_eV": "The substrate's conduction edge less the Fermi level.", "hole_barrier_eV": "The Fermi level less the substrate's valence edge.", "work_of_separation_J_per_m2": "The energy to part the interface into two relaxed slabs, with the film still strained.", "shortest_distance_across_A": "The shortest distance between an atom of the substrate and one of the film.", "interface_dipole_eV": "How far joining raises the film's levels against the substrate's, from where a common vacuum level puts them.", "standard_errors": "Rough allowances for tied endings, a field in a slab, charge in r²SCAN's bands or a semimetal's gap on the k-mesh. They aren't statistical, and leave out the method's own error."}, "search": ["the learned potential PET-MAD, with D3's dispersion, relaxed 32 placings of 2 pairs of endings, and has a work of separation of 0.85 J/m² for this one", "HfS₂ ends, before relaxing and in one cell of its face, in S, Hf at 1.4 Å, S at 2.9 Å", "CuS ends, before relaxing and in one cell of its face, in CuS, Cu at 2.3 Å"], "other_endings": ["in the same DFT with CuS ending in Cu, S at 0.7 Å, S at 2.8 Å, which ranks 0.31 J/m² behind: electron barrier 0.22 eV, hole barrier 1.62 eV, dipole −1.68 eV and work of separation 1.20 J/m², with a bare work function of 3.51 eV for CuS and Cu–S nearest across (its joined cell's furthest atom, of Hf, moved 0.10 Å; less sure, for charge in r²SCAN's own bands)"], "bonding": "shortest distance across 2.39 Å (Cu–S, the film's atom first); contacts within 1.17 times their covalent radii and 0.7 Å of both atoms' shortest: Cu–S 8.8 per nm² at 2.39 Å", "structure": {"cell_A": [[3.63, 0.0, 0.0], [-1.815, 3.144, 0.0], [0.0, 0.0, 50.4]], "symbols": "S Hf S S Hf S S Hf S S Hf S Cu S S Cu Cu S Cu S S Cu Cu S", "substrate_atoms": 12, "positions_from_the_learned_potential_A": [[1.81, 1.04, 6.56], [1.81, 3.13, 8.0], [-0.0, 2.09, 9.43], [1.81, 1.05, 12.44], [0.0, 0.0, 13.88], [-0.0, 2.1, 15.31], [1.81, 1.05, 18.33], [0.0, 0.0, 19.76], [-0.0, 2.1, 21.2], [1.83, 1.04, 24.16], [-1.8, 3.14, 25.57], [0.01, 2.09, 27.04], [1.83, 1.0, 43.84], [1.83, 3.1, 43.52], [1.83, 3.11, 41.34], [0.01, 2.06, 40.59], [1.83, 1.03, 38.28], [0.02, 2.08, 38.28], [0.02, 2.08, 35.96], [-1.8, 3.13, 35.19], [-1.8, 3.12, 33.11], [1.83, 1.03, 32.31], [0.01, 2.09, 29.43], [1.83, 1.04, 30.09]], "relaxed_positions_A": [[1.81, 1.04, 6.56], [1.81, 3.13, 8.0], [-0.0, 2.09, 9.43], [1.81, 1.05, 12.44], [0.0, 0.0, 13.88], [0.0, 2.1, 15.31], [1.81, 1.05, 18.33], [0.0, 0.0, 19.76], [0.0, 2.1, 21.2], [1.83, 1.04, 24.16], [-1.81, 3.14, 25.59], [0.0, 2.09, 27.05], [1.83, 1.0, 43.84], [1.83, 3.1, 43.53], [1.82, 3.11, 41.34], [0.01, 2.06, 40.59], [1.83, 1.03, 38.28], [0.02, 2.08, 38.28], [0.02, 2.08, 35.96], [-1.8, 3.13, 35.2], [-1.8, 3.13, 33.11], [1.83, 1.03, 32.32], [0.01, 2.09, 29.44], [1.82, 1.04, 30.09]], "largest_force_eV_per_A": 0.015}, "notes_on_the_results": {"warnings": ["The Fermi level has reached r²SCAN's own conduction band, whose carriers hold it back, so the barriers are less sure. The edges are read just behind the relaxed atoms.", "The comparison with measurements ranked the pairs of endings by their works of separation less the learned potential's costs of cutting their faces, and wasn't repeated with this ranking."]}, "run_times": ["structure search with the learned potential PET-MAD and D3 (24 atoms): 68 s on 16 vCPUs (AMD EPYC).", "r²SCAN+rVV10 potentials and edges of a bulk crystal in our DFT code (3 atoms): 5 s on 16 vCPUs (AMD EPYC).", "HSE06 band edges of a bulk crystal in our DFT code (3 atoms): 8 s on 16 vCPUs (AMD EPYC).", "r²SCAN+rVV10 relaxation of a slab in our DFT code, 5 runs (12 to 24 atoms): 10 to 177 s each on 16 vCPUs (AMD EPYC, Intel Xeon).", "r²SCAN+rVV10 single point of a slab in our DFT code, 5 runs (12 to 24 atoms): 12 to 187 s each on 16 vCPUs (Intel Xeon).", "r²SCAN+rVV10 single points of two or three slabs that differ in their far faces, for the ranking, in our DFT code (12 to 24 atoms): 272 s on 16 vCPUs (Intel Xeon).", "HSE06 band edges of HfS₂, at listed points and over the zone, in our DFT code (3 atoms): 14 s on 16 vCPUs (AMD EPYC)."]}